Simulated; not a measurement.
{"property": "local vibrational modes of a defect", "host": "4H-SiC", "formula": "SiC", "defect": "B on a site of Si paired with B on a site of Si", "symbol": "B_Si–B_Si", "charge": "0", "space_group_of_the_host": "P6_3mc", "series": ["Local modes of B on a site of Si paired with another defect, in 4H-SiC", "Local modes of B_Si–B_Si in 4H-SiC, by charge", "Local modes of B_Si–B_Si(0) across hosts"], "method": "Every value is calculated by DFT, and not measured, in the plane-wave PAW program VASP 6.6.1, and is in the meta-GGA r²SCAN unless it's under another method's name. The cell has 96 sites, on the lattice of r²SCAN in our DFT code, with one mean-value k-point, a cutoff of 500 eV and the PAW files B_GW, C_GW_new and Si. Each run began with a rough one in PBEsol. The form and spin that it starts from were the lowest at this charge in HSE06, in a search of many sites, shapes and spins in our DFT code, on an earlier build, in which this charge is stable for some Fermi levels. That leaves out states whose carrier spreads into the host's bands. Such a search misses a lower form in about 4% of cases. r²SCAN relaxed that start, and moved each light atom (B#1 and B#2) by ±0.02 Å along three axes. The other force constants began as the perfect supercell's in r²SCAN, with guessed springs for new bonds. Those that a local mode needs were then calculated, by further moves along it, until at least 95% of it lay along calculated moves. That analysis is by our own code. To compare methods, the screened hybrid HSE06 and the GGAs PBEsol and RPBE were each set to relax the defect in that cell, and to move it there along the highest of those modes, up to three (only the highest of a degenerate set), allowing for a small change in their shape. All keep that one lattice. Each method's own would change its values. There is no dispersion term, spin–orbit coupling, temperature or zero-point expansion of the lattice.", "lab_check": "For modes of heavier atoms, r²SCAN passed a check against 45 measured lines in semiconductors, with none in an oxide. It found no mode for one. Its harmonic values of the rest were 2.0% off on average and 9% at worst, and its changes between defects in one host were 8% off, with the right sign in 269 of the 270 that were over 3%. HSE06 was about 2% off, and PBEsol and RPBE 3 to 4% too low. Over both H and heavier atoms, 45 isotope shifts were 4.6% off. Most of the measured lines were read in abstracts, reviews and tables, and no mode in a gap of the host's bands was among them.", "known_error": "In 95 defects in oxides, nitrides and other crystals with wide gaps, a cell of about twice this size changed local modes by 0.5% on average and 2.6% at most, but for one that relaxed otherwise. A 2×2×2 k-mesh changed those of about 120 defects by 0.2% on average and 3% at most. Harder PAW files at 950 eV changed 115 defects' modes by 0.5% on average and 7% at most. Moving every atom changed three defects' by at most 0.2%. A mode near a band's edge can count as local in one cell and not in another, and one can be missed if it's weakly localised, above all in a gap, or if it lies mostly on a displaced neighbour. Under 1,000 cm⁻¹ HSE06's values, which come from its forces, are now and then rough. ", "definitions": "A local mode here lies outside the perfect crystal's phonon bands (over 1% above their top, or in a gap and 2.5% clear of them), and has at least 30% of its kinetic energy on the light atoms and their neighbours. The defect's other atoms may have modes of their own, which are given apart, and only where they were calculated and lie over 2% above the bands. The point group is that of the atoms within about 3 Å of the defect, to 0.05 Å. Modes that it makes degenerate are given as one, at their mean, since the cell's shape and its k-points can split them, and can lower the point group too. Wavenumbers are harmonic unless they're called anharmonic, and are for each element's commonest isotope. Whether a mode shows in infrared absorption or Raman scattering isn't calculated. A light atom's force constants and own wavenumbers are with every other atom held, along its three principal axes, and aren't lines of a spectrum. Its quartiles are those of the wavenumbers among which its kinetic energy along that axis is shared once all atoms move. Inside the host's bands these are rough, since they rest mostly on the perfect crystal's force constants, and are no sharp lines. A small v is a vacancy.", "structure_in_r²SCAN": {"shape": "One B lies on a 4-fold site of Si, with 4 C at 1.60 to 1.96 Å. One B lies 0.43 Å from a 4-fold site of Si, with 3 C at 1.63 to 1.65 Å. Those two atoms are 3.36 Å apart.", "point_group": "C1", "atoms_Å": {"B#1": "0.000 0.000 0.000", "B#2": "-1.577 2.969 0.086", "C#3": "-1.384 0.400 -0.705", "C#4": "-0.172 3.402 -0.627", "C#5": "-2.988 3.410 -0.623", "C#6": "-1.578 2.623 1.697", "C#7": "1.406 0.726 -0.635", "C#8": "-0.027 -0.086 1.718", "C#9": "-0.065 -1.839 -0.688"}, "largest_force_left_eV/Å": 0.005}, "electrons_in_r²SCAN": {"net_spin_μB": 0, "least_gap_within_one_spin_at_the_k_point_eV": 1.03, "energies_of_other_net_spins_above_it_unrelaxed_eV": {"2 μB": 0.89}}, "top_of_the_host's_phonon_bands_in_r²SCAN": "956 cm⁻¹, from the force constants of a perfect cell of 160 sites. Those lack the long-range field of the longest longitudinal optical waves, which may lie higher, or in a gap. Without that field a gap among the optical bands can also close, and a mode in it then isn't listed.", "local_modes": [{"r²SCAN_wavenumber_cm⁻¹": 970, "degeneracy": 1, "lies": "1% above the host's phonon bands, but so near them that the longest longitudinal optical waves, which the cell lacks, may reach it", "motion": "It mainly stretches C#3–B#1.", "shares_of_its_kinetic_energy": {"B#1": 0.42, "C#3": 0.38, "C#8": 0.03, "C#7": 0.03}, "moves_for_a_longest_of_1": {"B#1": "0.86 -0.10 0.49", "B#2": "0.04 0.00 0.11", "C#3": "-0.77 0.10 -0.48", "C#4": "-0.02 0.02 -0.06", "C#5": "-0.01 -0.02 -0.06", "C#6": "-0.06 0.03 -0.07", "C#7": "-0.12 0.02 -0.22", "C#8": "-0.26 -0.05 -0.01", "C#9": "-0.10 -0.02 -0.09"}, "changes_of_bonds_with_those_moves": {"B#1–C#3": 1.89, "B#1–C#7": -0.49, "B#1–C#8": -0.49, "B#1–C#9": 0.17, "B#2–C#5": 0.11, "B#2–C#6": -0.18}, "direction_of_B#1's_move": "60° from the c axis", "isotopes_in_r²SCAN": [{"change": "¹⁰B in place of ¹¹B at B#1 and B#2", "wavenumber_cm⁻¹": 991, "shift_cm⁻¹": 21.4}, {"change": "¹³C in place of ¹²C at C#3", "no_value": "It then mixes with other modes, or no longer counts as local."}], "by_method_cm⁻¹": {"r²SCAN": 970, "HSE06": 1010, "PBEsol": 952, "RPBE": 954}, "methods'_range_as_%_of_their_mean": 6.0}, {"r²SCAN_wavenumber_cm⁻¹": 718, "degeneracy": 1, "lies": "in the gap between the host's phonon bands, from 627 to 740 cm⁻¹", "motion": "It's mostly a motion of other atoms, with under a tenth of its kinetic energy on B#1 and B#2.", "shares_of_its_kinetic_energy": {"C#7": 0.27, "C#8": 0.17, "C#9": 0.13, "C#3": 0.03, "B#1": 0.02}, "moves_for_a_longest_of_1": {"B#1": "-0.29 0.00 -0.06", "C#3": "-0.29 -0.13 -0.12", "C#4": "0.04 -0.14 0.07", "C#5": "0.06 -0.07 -0.05", "C#6": "-0.11 -0.09 -0.03", "C#7": "0.51 0.84 -0.20", "C#8": "-0.14 0.27 0.74", "C#9": "0.57 -0.13 0.38"}, "changes_of_bonds_with_those_moves": {"B#1–C#7": 1.06, "B#1–C#8": 0.78}, "isotopes_in_r²SCAN": [{"change": "¹⁰B in place of ¹¹B at B#1 and B#2", "wavenumber_cm⁻¹": 719, "shift_cm⁻¹": 0.7}], "by_method_cm⁻¹": {"r²SCAN": 718, "HSE06": 722, "PBEsol": 710, "RPBE": 715}, "methods'_range_as_%_of_their_mean": 1.7}, {"r²SCAN_wavenumber_cm⁻¹": 701, "degeneracy": 1, "lies": "in the gap between the host's phonon bands, from 627 to 740 cm⁻¹", "motion": "It's mostly a motion of other atoms, with under a tenth of its kinetic energy on B#1 and B#2.", "shares_of_its_kinetic_energy": {"C#6": 0.3, "C#5": 0.22, "C#4": 0.15, "B#2": 0.03}, "moves_for_a_longest_of_1": {"B#1": "0.06 -0.02 -0.02", "B#2": "0.04 -0.30 0.14", "C#3": "0.07 0.04 -0.03", "C#4": "0.21 0.58 0.34", "C#5": "-0.14 0.80 0.25", "C#6": "-0.07 -0.97 -0.22", "C#7": "-0.03 0.05 -0.03", "C#8": "0.03 -0.03 0.04"}, "changes_of_bonds_with_those_moves": {"B#2–C#4": 0.3, "B#2–C#5": 0.4, "B#2–C#6": -0.21}, "isotopes_in_r²SCAN": [{"change": "¹⁰B in place of ¹¹B at B#1 and B#2", "wavenumber_cm⁻¹": 702, "shift_cm⁻¹": 1.1}], "by_method_cm⁻¹": {"r²SCAN": 701, "HSE06": 705, "PBEsol": 690, "RPBE": 695}, "methods'_range_as_%_of_their_mean": 2.2}, {"r²SCAN_wavenumber_cm⁻¹": 679, "degeneracy": 1, "lies": "in the gap between the host's phonon bands, from 627 to 740 cm⁻¹", "motion": "It's mostly a motion of other atoms, with under a tenth of its kinetic energy on B#1 and B#2.", "shares_of_its_kinetic_energy": {"C#4": 0.35, "C#5": 0.27, "B#2": 0.07}, "moves_for_a_longest_of_1": {"B#1": "0.07 -0.04 0.04", "B#2": "-0.48 -0.04 0.02", "C#3": "0.05 0.05 0.05", "C#4": "-0.11 0.97 0.24", "C#5": "-0.15 -0.85 -0.15", "C#6": "-0.16 -0.09 -0.03", "C#7": "-0.08 0.02 -0.05", "C#8": "0.05 0.01 -0.07"}, "changes_of_bonds_with_those_moves": {"B#1–C#8": -0.12, "B#2–C#4": 0.49, "B#2–C#5": -0.43}, "isotopes_in_r²SCAN": [{"change": "¹⁰B in place of ¹¹B at B#1 and B#2", "wavenumber_cm⁻¹": 681, "shift_cm⁻¹": 2.5}]}], "light_atoms_in_r²SCAN": [{"atom": "B#1", "neighbours_Å": {"C#3": 1.604, "C#7": 1.705, "C#8": 1.721, "C#9": 1.965}, "principal_axes": [{"axis": "-0.88 0.14 -0.45", "force_constant_eV/Å²": 24.2, "own_wavenumber_cm⁻¹": 773, "quartiles_cm⁻¹": [570, 790, 970]}, {"axis": "0.47 0.30 -0.83", "force_constant_eV/Å²": 17.5, "own_wavenumber_cm⁻¹": 658, "quartiles_cm⁻¹": [570, 620, 740]}, {"axis": "-0.02 0.94 0.33", "force_constant_eV/Å²": 8.0, "own_wavenumber_cm⁻¹": 444, "quartiles_cm⁻¹": [320, 410, 490]}]}, {"atom": "B#2", "neighbours_Å": {"C#4": 1.635, "C#5": 1.639, "C#6": 1.647}, "principal_axes": [{"axis": "-1.00 -0.05 0.08", "force_constant_eV/Å²": 23.0, "own_wavenumber_cm⁻¹": 754, "quartiles_cm⁻¹": [530, 810, 940]}, {"axis": "0.09 -0.28 0.95", "force_constant_eV/Å²": 22.2, "own_wavenumber_cm⁻¹": 741, "quartiles_cm⁻¹": [570, 800, 940]}, {"axis": "-0.02 0.96 0.29", "force_constant_eV/Å²": 13.3, "own_wavenumber_cm⁻¹": 574, "quartiles_cm⁻¹": [500, 550, 590]}]}], "bonds_by_method_Å": {"B#1–C#3": {"r²SCAN": 1.604, "HSE06": 1.594, "PBEsol": 1.614, "RPBE": 1.615}, "mean from B#2 to C#4, C#5 and C#6": {"r²SCAN": 1.64, "HSE06": 1.635, "PBEsol": 1.637, "RPBE": 1.638}}, "host_crystal": {"primitive_cell_Å": ["3.0779 0.0000 0.0000", "-1.5390 2.6655 0.0000", "0.0000 0.0000 10.0772"], "supercell_matrices": {"96 sites": [[4, 2, 0], [-2, 2, 0], [1, 2, 1]]}}, "run_times": ["r²SCAN relaxation, force constants and local modes, in VASP, in the small cell (96 atoms): 6,625 s on 16 vCPUs (AMD EPYC).", "HSE06 relaxation and displacements, in VASP, in the small cell (96 atoms): 1,544 s on 32 vCPUs (Intel Xeon).", "PBEsol relaxation and displacements, in VASP, in the small cell (96 atoms): 384 s on 16 vCPUs (AMD EPYC).", "RPBE relaxation and displacements, in VASP, in the small cell (96 atoms): 305 s on 16 vCPUs (AMD EPYC).", "r²SCAN single point at another spin, in VASP, in the small cell (96 atoms): 135 s on 16 vCPUs (AMD EPYC)."]}